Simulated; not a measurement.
{"property": "the segregation of a surface solute to a step, and its effect on the step's energy", "crystal": "bcc Mo", "terrace": "(110)", "step": "the step along [1-11]", "guest": "Pt", "series": ["Solutes at the step along [1-11] on Mo(110), by the guest", "Pt as a solute at steps, by the surface and its step"], "method": "Plane-wave PAW DFT in VASP 6.6.1, in r²SCAN+rVV10, PBEsol and RPBE, with the datasets Mo_pv and Pt (made for PBE), a cutoff of 400 eV and 0.3 eV of first-order Methfessel–Paxton smearing, from which the energies are extrapolated to none. In rVV10, b is 11.95. PBEsol relaxed the atoms, keeping their symmetry, until no force passed 0.017 eV/Å, with rough real-space projectors and 8 k-points in the whole zone. Each method's energy is a single point on that structure, stretched to the method's own bulk lattice, on 18 k-points in PBEsol and as dense a mesh in the others. The runs have no spin. There is no spin–orbit, zero-point or thermal term. No reconstruction was tried, though some real faces and edges have one. The slab is a (5 4 -1) vicinal face of 69 atoms, about 5 layers thick with its lowest 33 atoms held, whose terraces are 11.5 Å wide. It has one guest in each 8.1 Å along the steps. All sites share that cell and k-mesh, and the single points have a dipole correction.", "definitions": "The guest took the place of one Mo atom in the top layer: in the terrace's middle, in the step's edge, or in its foot, which is the lower terrace's first bare row. It was also added against the step, where the next row would begin, and in each sort of hollow in the terrace's middle. Those slabs have one more Mo atom, which is counted at the bulk metal's energy, as if it came from a kink. Deeper sites, kinks and pairs of guests weren't tried, and any of them may lie lower. The binding is the lowest energy in the terrace's middle less the lowest at the step, so a positive one means that the guest gathers at steps. The ratio of occupancies is the Boltzmann factor of that alone, for dilute guests in equilibrium. The change in the step's energy is for moving one guest from the terraces to each 8.1 Å of step. Distances are PBEsol's, with the edge and the terrace's plane taken at the unrelaxed sites, and neighbours' coordinates are along the step, across it towards the lower terrace, and up from the terrace. A change in the work function is from the clean slab's, is converged only to about 0.04 eV, and is left out where a run's density hadn't settled enough for that.", "known_errors": "This method missed our check against 30 observations of whether a guest gathers at steps, which asked it to beat always guessing steps. The sign of r²SCAN+rVV10's binding was right in 27 of the 29 that it was run on, and PBEsol's and RPBE's in 28 of 30, exactly as many as by that guess. Every wrong sign was that of a binding within about 0.06 eV of zero, and r²SCAN+rVV10's for Fe in Pt compared unlike magnetic states. The test is weak: only two of the observed guests stay on terraces, several were seen as rows and not as single atoms, and it doesn't test the binding's size. Those counts are for our usual k-mesh. On a denser one, r²SCAN+rVV10's binding of S on Cu(100) goes from just under zero to 0.02 eV, which makes that sign wrong too. The cell's size is the largest numerical error that we found. In PBEsol tests of guests on Cu, Mo and Ru, terraces about 1.5 times as wide moved the binding by 0.01 to 0.12 eV, which is 5 to 40% of those over 0.1 eV. From five to seven layers, that of Cu in Mo ranged from 0.30 to 0.35 eV. From five to eight, that of In in Cu fell from 0.13 to 0.09 eV, though on a denser k-mesh only from 0.11 to 0.10. Denser meshes moved four guests' bindings by at most 0.02 eV (17%), but that of S on a thinner slab of Cu(100) from 0.03 to 0.06 eV. For 40 guests on Cu and Ag that we chose for their sensitivity to the mesh, one 1.4 times as dense each way as our usual one moved the bindings by a median of 0.03 eV and by at most 0.05 eV, and those over 0.1 eV by 4 to 30%. On Al, a mesh 1.7 times as dense each way as our usual one moved them by up to 0.05 eV, which took that of Ag from 0.25 to 0.20 eV (20%). Relaxing in each method moved those of In and O on Cu, which have no spin, by under 0.01 eV (5%). In r²SCAN+rVV10 it lowered that of Mo in Cu, whose moment differs between methods, by 0.03 eV (19%). Randomly moved starts found no lower site in four cases.", "binding_to_the_step_eV": {"r²SCAN+rVV10": 0.25, "PBEsol": 0.21, "RPBE": 0.24}, "agreement": "The methods agree on its sign, and their range is 18% of their mean.", "energies_relative_to_that_in_the_terrace_eV": {"in the edge": {"r²SCAN+rVV10": -0.25, "PBEsol": -0.21, "RPBE": -0.24}, "in the foot": {"r²SCAN+rVV10": 0.58, "PBEsol": 0.54, "RPBE": 0.55}, "added against the step": {"r²SCAN+rVV10": 0.05, "PBEsol": 0.08, "RPBE": -0.06}, "added on the terrace": {"r²SCAN+rVV10": 0.43, "PBEsol": 0.52, "RPBE": 0.2}}, "lowest_at_the_step": {"r²SCAN+rVV10": "in the edge", "PBEsol": "in the edge", "RPBE": "in the edge"}, "check_of_the_k_mesh": "On the relaxations' mesh, which is about 1.5 times as coarse each way, PBEsol's binding changes by +39 meV (19%), and its energies relative to the terrace by up to 39 meV. The values' own mesh usually errs by much less.", "log10_of_the_ratio_of_the_best_step_site's_occupancy_to_the_best_terrace_site's": {"25 °C": {"r²SCAN+rVV10": 4.2, "PBEsol": 3.5, "RPBE": 4.0}, "200 °C": {"r²SCAN+rVV10": 2.7, "PBEsol": 2.2, "RPBE": 2.5}, "400 °C": {"r²SCAN+rVV10": 1.9, "PBEsol": 1.6, "RPBE": 1.8}}, "change_in_the_step's_energy_at_this_coverage_meV_per_ang": {"r²SCAN+rVV10": -31, "PBEsol": -26, "RPBE": -29}, "clean_step_energy_from_thicker_slabs_meV_per_ang": {"r²SCAN+rVV10": 179, "PBEsol": 168, "RPBE": 142}, "sites": [{"site": 1, "place": "in the terrace", "nearest_atoms": "4 Mo beneath the surface at 2.68 to 3.03 Å and 6 Mo of the terrace at 2.77 to 3.10 Å", "above_the_terrace's_plane_ang": -0.11, "energy_relative_to_that_in_the_terrace_eV": {"r²SCAN+rVV10": 0.0, "PBEsol": 0.0, "RPBE": 0.0}, "change_in_the_work_function_eV": {"PBEsol": 0.02}, "neighbours_from_the_guest_ang": ["Mo -0.91 1.29 -2.17", "Mo 0.92 -1.31 -2.15", "Mo -2.77 -0.06 0.05", "Mo 1.02 2.58 0.03", "Mo -0.92 -2.62 0.04", "Mo 2.78 0.04 0.05", "Mo -1.74 2.47 -0.04", "Mo 1.80 1.26 -2.08", "Mo -1.79 -1.27 -2.08", "Mo 1.80 -2.53 -0.01"]}, {"site": 2, "place": "in the edge", "nearest_atoms": "2 Mo beneath the surface at 2.58 to 2.95 Å, 2 Mo of the foot at 2.68 to 3.01 Å, 2 Mo of the terrace at 2.71 to 2.99 Å and 2 Mo of the edge at 2.73 to 2.78 Å", "beyond_the_edge_ang": -0.13, "above_the_edge_ang": -0.18, "energy_relative_to_that_in_the_terrace_eV": {"r²SCAN+rVV10": -0.25, "PBEsol": -0.21, "RPBE": -0.24}, "neighbours_from_the_guest_ang": ["Mo 0.89 -1.18 -2.12", "Mo -0.95 1.49 -2.01", "Mo -0.99 -2.53 0.09", "Mo 2.73 0.05 0.02", "Mo -2.78 0.03 0.02", "Mo -1.84 -1.12 -2.02", "Mo 1.77 -2.41 0.03", "Mo 1.77 1.40 -2.00"]}, {"site": 3, "place": "in the foot", "nearest_atoms": "2 Mo of the terrace at 2.64 to 2.83 Å, 2 Mo of the edge at 2.68 to 2.89 Å, 2 Mo of the foot at 2.70 to 2.83 Å and 3 Mo beneath the surface at 2.82 to 3.03 Å", "beyond_the_edge_ang": 1.54, "above_the_edge_ang": -1.94, "energy_relative_to_that_in_the_terrace_eV": {"r²SCAN+rVV10": 0.58, "PBEsol": 0.54, "RPBE": 0.55}, "change_in_the_work_function_eV": {"PBEsol": 0.03}, "neighbours_from_the_guest_ang": ["Mo 1.11 2.36 -0.36", "Mo 1.11 -1.69 1.75", "Mo -2.67 -0.25 -0.30", "Mo -0.83 1.03 -2.49", "Mo 2.81 -0.24 -0.25", "Mo -1.65 2.27 -0.35", "Mo -1.70 -1.60 1.70", "Mo -0.81 -2.78 -0.30", "Mo 0.95 -1.49 -2.46", "Mo 1.87 1.04 -2.45", "Mo -1.74 -1.51 -2.48", "Mo 1.90 -2.81 -0.30"]}, {"site": 4, "place": "added against the step", "nearest_atoms": "2 Mo of the foot at 2.52 to 2.77 Å, 1 Mo of the terrace at 2.65 Å and 1 Mo of the edge at 2.66 Å", "beyond_the_edge_ang": 2.37, "above_the_edge_ang": -0.25, "energy_relative_to_that_in_the_terrace_eV": {"r²SCAN+rVV10": 0.05, "PBEsol": 0.08, "RPBE": -0.06}, "neighbours_from_the_guest_ang": ["Mo 1.05 -1.09 -2.02", "Mo -0.82 1.54 -2.00", "Mo -0.89 -2.51 0.14", "Mo -1.73 -1.04 -1.89", "Mo 1.87 -2.40 0.06", "Mo 1.88 1.46 -1.99"]}, {"site": 5, "place": "added on the terrace", "nearest_atoms": "4 Mo of the terrace at 2.50 to 2.84 Å", "above_the_terrace's_plane_ang": 1.79, "energy_relative_to_that_in_the_terrace_eV": {"r²SCAN+rVV10": 0.43, "PBEsol": 0.52, "RPBE": 0.2}, "change_in_the_work_function_eV": {"PBEsol": -0.09}, "neighbours_from_the_guest_ang": ["Mo -0.99 1.34 -1.86", "Mo 0.98 -1.39 -1.85", "Mo 1.76 1.24 -1.83", "Mo -1.76 -1.30 -1.82"]}], "clean_slab_in_PBEsol": {"work_function_eV": 4.45, "atom_of_the_terrace": {"neighbours_within_3.3_ang": 10, "filled_d_states'_centre_relative_to_the_Fermi_level_eV": -2.32}, "atom_of_the_foot": {"neighbours_within_3.3_ang": 12, "filled_d_states'_centre_relative_to_the_Fermi_level_eV": -2.53}, "atom_of_the_edge": {"neighbours_within_3.3_ang": 8, "filled_d_states'_centre_relative_to_the_Fermi_level_eV": -2.2}}, "bulk_lattices_ang": {"r²SCAN+rVV10": {"a": 3.149}, "PBEsol": {"a": 3.128}, "RPBE": {"a": 3.174}}, "run_times": ["r²SCAN+rVV10 fit of a bulk lattice, in VASP (1 atoms): 108 s on 16 vCPUs (AMD EPYC).", "PBEsol fit of a bulk lattice, in VASP (1 atoms): 34 s on 16 vCPUs (AMD EPYC).", "RPBE fit of a bulk lattice, in VASP (1 atoms): 27 s on 16 vCPUs (Intel Xeon).", "PBEsol relaxation of a slab, in VASP (23 atoms): 602 s on 16 vCPUs (AMD EPYC).", "PBEsol relaxation of a slab, in VASP, 5 runs (69 to 70 atoms): 880 to 1,930 s each on 32 vCPUs (AMD EPYC).", "PBEsol single point of a slab, in VASP, 7 runs (69 to 70 atoms): 595 to 1,593 s each on 32 vCPUs (AMD EPYC, Intel Xeon).", "r²SCAN+rVV10 single point of a slab, in VASP, 5 runs (69 to 70 atoms): 1,403 to 2,052 s each on 32 vCPUs (AMD EPYC).", "RPBE single point of a slab, in VASP, 5 runs (69 to 70 atoms): 811 to 1,298 s each on 32 vCPUs (AMD EPYC)."]}